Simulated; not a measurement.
{"property": "nucleation of a metal on a surface: a small cluster, flat against heaped", "metal": "Fe", "atoms": 5, "substrate": "Si(111), with one CH₃ on each top Si atom", "series": ["Fe clusters on Si(111), with one CH₃ on each top Si atom, by the number of atoms", "Clusters of 5 atoms on Si(111), with one CH₃ on each top Si atom, by the metal", "Clusters of 5 Fe atoms, by the substrate"], "slab": "The slab was cut from the bulk crystal, with 3 bilayers and an H-capped back. The lowest bilayer and its H are held. Its cell has 99 atoms. A cluster on top may be only metastable, and bindings can't be compared between metals here.", "method": "Plane-wave PAW DFT, with a dipole correction, a 2×2 k-mesh and 0.03 eV of Gaussian smearing, from which the energies are extrapolated to none. r²SCAN+rVV10 (cutoff 510 eV) chose the structures. PBEsol (510 eV) and rev-vdW-DF2 (510 eV) relaxed those again wherever they give a value, with no wider search. All are on r²SCAN+rVV10's lattice. In the DFT code each final energy had a search for lower electronic states with collinear spins, which doesn't try every magnetic order. There is no spin–orbit, zero-point or thermal term, and no vibrations were calculated. The free atom is in each method's lowest state, which needn't be the real atom's.", "search": "The learned potentials PET-MAD-S v1.6.0 and PET-OMat-S v1.0.0 (with D3) and a third one relaxed 566 random, grown and altered starts, some of them as deep as the lone adatom, and any that split or came within 4.3 Å of its periodic image was dropped. r²SCAN+rVV10 at 450 eV on a 1×1 k-mesh shifted off Γ began to relax 38 of their low structures, and went on with 16, of which 7 had the full settings. A potential also chose some of the relaxations' steps, but every structure here ends on DFT's own forces (at most 0.06 eV/Å, or 0.08 in the other relaxed methods). The lone adatom was relaxed from a structure that another search had found.", "definitions": "A cluster is heaped if an atom sits on top of others, or stands over 1.2 Å above one and clearly further from the slab, so an upright one counts. Any other is called flat, and can be tilted, puckered or even three-dimensional. Either may be a saddle. One under which a bond of the slab has parted counts apart, as reacted. Reactions, alloying and defects weren't searched for. But for their difference, the energies are of the lower of flat and heaped, and a positive binding is a gain.", "known_errors": "This method missed our own marks against measurements. In r²SCAN+rVV10, dimers' binding on metals had a median error of 47% (0.09 eV; always guessing the measured median gives 34%), too strong in 6 of 14, with the right sign in 10 of 11 changes over 0.1 eV. Lone atoms' binding, nearly all on metals, had a median error of 26% (0.53 eV; always guessing the measured median gives 15%), too strong in 21 of 26, with the right sign in 48 of 62 changes over 0.1 eV. Whether the flat cluster of six is the lower gave the observed wetting in 50 of 59 pairs, and wrongly said 'wets' in 9 and 'does not wet' in 0, while guessing that metals alone are wetted gets 50. No nitride, silica or passivated face was among these. A search of twice the effort from another seed, on 25 random pairs of this sort, ended over 0.1 eV lower for 8 of 129 structures and as much higher for 1 (by at most 1.2 eV, or 11% of that one's binding against free atoms). It found 6 forms that the first hadn't, and missed 3. With a denser mesh (and a metal one layer thicker) or a wider sheet, the binding per atom of 12 clusters of four against free atoms moved by at most 0.09 eV (2%). Heaped less flat moved by at most 0.11 eV (10% of its mean size), but for one case whose new search missed the lowest heap, by 2.0 eV.", "doubts": ["Some of these results are doubtful; see the notes after them."], "note": "Its flat form's atoms differ in height by 1.9 Å, so that form isn't a level layer.", "energies_eV": {"heaped less flat, for the whole cluster (positive if flat is lower)": {"r²SCAN+rVV10": 4.9}, "binding per atom, against lone adatoms": {"r²SCAN+rVV10": 0.17, "PBEsol": 0.62, "rev-vdW-DF2": 0.6}, "binding of the last atom, against a lone adatom": {"r²SCAN+rVV10": 0.29, "PBEsol": 1.17, "rev-vdW-DF2": 1.19}, "energy per atom over the bulk metal": {"r²SCAN+rVV10": 1.45, "PBEsol": 0.66, "rev-vdW-DF2": 1.05}, "binding per atom, against free atoms": {"r²SCAN+rVV10": 3.43, "PBEsol": 5.0, "rev-vdW-DF2": 3.98}, "binding against two clusters, of 3 and 2 atoms": {"r²SCAN+rVV10": 0.45, "PBEsol": 2.12, "rev-vdW-DF2": 2.23}}, "agreement_on_the_sign": {"binding per atom, against lone adatoms": "all 3 methods agree"}, "changes_of_form": ["In PBEsol the heaped cluster reacted with the surface.", "In rev-vdW-DF2 the heaped cluster reacted with the surface."], "reacted_over_the_lowest_intact_in_r²SCAN+rVV10_eV": 0.12, "structures_in_r²SCAN+rVV10": {"surface_cell_ang": [[11.53, 0.0], [-5.77, 9.99]], "flat": {"shape": "three-dimensional", "raised_atoms": 0, "distances_between_neighbours_ang": [2.5, 2.65, 2.73, 3.15], "each_atom's_nearest_in_the_slab_ang": ["Si 2.30, Si 2.32, Si 2.38, Si 2.39, Si 2.40, Si 2.44", "Si 2.34, Si 2.35, Si 2.42, Si 2.46, Si 2.53, Si 2.61", "Si 2.32, Si 2.34, Si 2.37, Si 2.38, Si 2.41, Si 2.48", "Si 2.26, Si 2.32, Si 2.33, Si 2.44, Si 2.46, Si 2.50", "Si 2.25, Si 2.33, Si 2.34, Si 2.36, Si 2.40, Si 2.40"], "heights_over_the_clean_slab's_highest_atom_but_H_ang": [-2.89, -4.36, -3.1, -4.68, -4.75], "largest_move_of_a_slab_atom_but_H_ang": 0.77, "atoms'_Hirshfeld_moments_muB": [1.2, 1.9, 1.7, 1.5, -1.4], "moment_of_the_cell_muB": 5.0, "work_function_eV": 3.24, "binding_within_the_cluster_lifted_off_and_frozen_eV": 5.58, "binding_of_that_frozen_cluster_to_the_slab_eV": 11.58, "distance_to_its_periodic_image_ang": 6.7, "atoms_from_its_middle_ang": ["Fe 1.07 -0.24 1.06", "Fe -1.26 1.29 -0.40", "Fe -2.73 -0.30 0.86", "Fe 2.46 1.29 -0.72", "Fe 0.47 -2.03 -0.79"], "nearest_slab_atoms_ang": ["Si -1.49 -0.96 -1.05", "Si 0.59 2.45 -1.22", "Si 0.89 2.05 1.07", "Si -0.81 -1.60 1.19", "Si 2.58 -1.03 -0.69", "Si -0.94 0.73 1.93", "Si 0.72 -4.34 -0.94", "Si 4.55 2.27 -1.03", "Si -1.26 -3.20 -1.89", "Si 2.83 0.88 2.19", "Si -4.89 -1.21 1.26", "Si 3.13 -1.37 1.55", "Si 0.60 0.14 -1.82", "Si -2.83 -2.35 2.12", "Si 2.62 3.44 -1.90", "Si -3.32 2.42 -1.12", "Si 1.14 -2.36 2.36", "Si -3.05 2.15 1.16", "Si 4.38 0.09 -1.86", "Si 2.54 -3.18 -1.85", "Si -1.38 3.53 -1.90", "Si -3.38 0.20 -1.89", "Si -4.91 1.01 2.05", "Si 4.66 2.12 1.32", "Si -5.22 -1.03 -1.06", "Si 0.92 -4.54 1.42"]}, "heaped": {"shape": "three-dimensional", "raised_atoms": 2, "distances_between_neighbours_ang": [2.22, 2.33, 2.43, 2.54, 2.6, 2.78], "each_atom's_nearest_in_the_slab_ang": ["H 1.87, Si 2.35, C 2.35, Si 2.41, Si 2.44, Si 2.52, C 2.65", "Si 2.26, Si 2.26, Si 2.28, Si 2.31, Si 2.32, Si 2.37", "Si 2.30, Si 2.30, Si 2.31, Si 2.31, Si 2.36, Si 2.43", "H 1.94, C 2.37, Si 2.47", "H 2.02, H 2.22, C 2.54"], "heights_over_the_clean_slab's_highest_atom_but_H_ang": [-0.54, -1.73, -2.23, 0.49, 1.86], "largest_move_of_a_slab_atom_but_H_ang": 1.04, "bader_charge_e": 0.02, "atoms'_Hirshfeld_moments_muB": [2.4, 1.1, 1.7, 3.1, 3.7], "moment_of_the_cell_muB": 12.0, "work_function_eV": 3.48, "binding_within_the_cluster_lifted_off_and_frozen_eV": 7.8, "binding_of_that_frozen_cluster_to_the_slab_eV": 4.47, "distance_to_its_periodic_image_ang": 7.8, "atoms_from_its_middle_ang": ["Fe 0.51 -0.81 -0.11", "Fe -1.41 0.36 -1.30", "Fe 2.34 0.41 -1.80", "Fe -0.93 0.86 0.92", "Fe -0.50 -0.83 2.29"], "nearest_slab_atoms_ang": ["H 1.82 -1.17 1.18", "H 0.51 1.92 1.68", "H -0.22 -2.45 1.12", "H -1.99 -2.15 1.31", "Si -3.31 1.56 -1.08", "Si 0.34 -0.53 -2.43", "Si -3.25 -0.67 -2.15", "Si 2.33 -1.85 -1.36", "Si 2.44 2.68 -2.25", "Si 0.53 1.57 -0.94", "Si -1.36 -1.94 -1.13", "C 2.50 -1.86 0.57", "Si 4.40 -0.66 -2.23", "C 0.78 2.49 0.75", "Si -1.36 2.56 -2.19", "Si 4.43 1.60 -1.41", "C -1.24 -2.64 0.68", "H -3.06 2.30 1.32", "H 0.26 3.43 0.78", "H 3.35 1.07 0.78", "H -3.87 0.74 1.18", "H 2.37 -2.83 1.03", "C -3.83 1.75 0.75", "H 3.49 -1.47 0.82", "C 4.28 1.57 0.50", "H -1.83 4.03 0.90", "H 1.85 2.66 0.91", "H -1.32 -3.72 0.78"]}, "reacted": {"shape": "three-dimensional", "distances_between_neighbours_ang": [2.46, 2.55, 2.73, 2.75, 2.75], "each_atom's_nearest_in_the_slab_ang": ["Si 2.29, Si 2.34, Si 2.35, Si 2.37, Si 2.39, Si 2.40", "Si 2.35, Si 2.40, Si 2.40, Si 2.45, Si 2.49, Si 2.62", "Si 2.30, Si 2.34, Si 2.41, Si 2.43, Si 2.52, Si 2.57", "Si 2.30, Si 2.33, Si 2.33, Si 2.34, Si 2.39, Si 2.40", "Si 2.28, Si 2.30, Si 2.31, Si 2.33, Si 2.37, Si 2.40"], "heights_over_the_clean_slab's_highest_atom_but_H_ang": [-3.51, -4.39, -3.07, -4.78, -3.76], "slab_bonds_parted": {"Si–Si": 1}, "largest_move_of_a_slab_atom_but_H_ang": 0.92, "bader_charge_e": -0.19, "atoms'_Hirshfeld_moments_muB": [1.0, 1.9, 2.1, 1.3, 1.9], "moment_of_the_cell_muB": 8.5, "work_function_eV": 3.27, "distance_to_its_periodic_image_ang": 7.5, "atoms_from_its_middle_ang": ["Fe 1.93 1.01 0.39", "Fe -0.46 1.99 -0.49", "Fe -1.76 0.36 0.83", "Fe 1.38 -1.36 -0.88", "Fe -1.09 -2.00 0.14"], "nearest_slab_atoms_ang": ["Si -0.60 -0.24 -1.22", "Si 1.57 3.14 1.15", "Si -2.25 -1.50 2.10", "Si 0.42 -0.61 1.18", "Si -0.30 -2.55 -1.96", "Si 3.44 -0.26 -0.95", "Si 3.48 1.78 1.97", "Si -0.06 1.57 1.89", "Si 1.60 -3.69 -0.95", "Si -2.19 -3.78 1.26", "Si 1.41 0.80 -1.91", "Si -2.32 -3.63 -1.12", "Si 1.56 3.09 -1.15", "Si -2.44 3.15 -1.21", "Si 3.44 -0.55 1.42", "Si -2.20 2.83 1.09", "Si 3.38 -2.50 -1.91", "Si -4.18 -0.41 1.20", "Si -0.44 4.18 -1.94", "Si -2.48 0.92 -1.97", "Si -4.13 1.79 1.96", "Si -4.28 -0.33 -1.14"]}}, "lone_adatom": {"binding_against_the_free_atom_eV": {"r²SCAN+rVV10": 3.26, "PBEsol": 4.38, "rev-vdW-DF2": 3.39}, "in_r²SCAN+rVV10": {"each_atom's_nearest_in_the_slab_ang": ["Si 2.38, Si 2.38, Si 2.38, Si 2.40, Si 2.71, Si 2.72"], "heights_over_the_clean_slab's_highest_atom_but_H_ang": [-4.28], "largest_move_of_a_slab_atom_but_H_ang": 0.03, "bader_charge_e": 0.22, "atoms'_Hirshfeld_moments_muB": [1.9], "moment_of_the_cell_muB": 2.0, "highest_filled_and_lowest_empty_level_on_the_mesh_from_the_vacuum_eV": [-3.6, -2.9]}}, "free_atom's_unpaired_electrons": {"r²SCAN+rVV10": 4.0, "PBEsol": 4.0, "rev-vdW-DF2": 4.0, "HSE06+D3(BJ)": 4.0}, "bulk_metal_cohesive_energy_eV": {"r²SCAN+rVV10": 4.88, "PBEsol": 5.66, "rev-vdW-DF2": 5.03}, "clean_slab_in_r²SCAN+rVV10": {"band_edges_from_the_vacuum_on_a_3x3_mesh_through_Gamma_eV": [-3.96, -2.72]}, "other_runs": "Those of the lone adatom, the clean slab and the other references are in this pair's record of two atoms, and each smaller cluster's in its own.", "notes_on_the_results": {"doubts": ["The lone adatom lies 4.3 Å below the slab's highest atom but H, and so in the surface or a hollow of it.", "An atom of the flat cluster of 4 lies 4.4 Å below the slab's highest atom but H, and so in the surface or a hollow of it.", "An atom of the heaped cluster of 4 lies 2.2 Å below the slab's highest atom but H, and so in the surface or a hollow of it.", "Under the flat cluster, a slab atom over 4.5 Å away moved by 0.7 Å, so its energy may include a change of the surface itself.", "An atom of the flat cluster lies 4.8 Å below the slab's highest atom but H, and so in the surface or a hollow of it.", "An atom of the heaped cluster lies 2.2 Å below the slab's highest atom but H, and so in the surface or a hollow of it.", "The cluster that the energies use lies wholly beneath the slab's top layer, so they say nothing of how the metal binds to this surface or wets it.", "The flat cluster lies down in the surface or beneath it, and the heaped one higher, so heaped less flat compares two places, and isn't a preference of shape."]}, "run_times": ["relaxations with a learned potential, and not DFT, 4 runs (104 atoms): 1 to 26 s each on one shared H100.", "search for a cluster's structures on the learned potential PET-MAD-S v1.6.0 (104 atoms): 1,738 s on 8 vCPUs (AMD EPYC).", "search for a cluster's structures on the learned potential PET-OMat-S v1.0.0 (104 atoms): 668 s on 8 vCPUs (Intel Xeon).", "r²SCAN+rVV10 points of a first look at a cluster (first steps chosen on PET-MAD-S v1.6.0, corrected to them), in the DFT code, 16 runs (104 atoms): 20 to 33 s each on one H100.", "r²SCAN+rVV10 points of a first look at a cluster (first steps chosen on PET-OMat-S v1.0.0, corrected to them), in the DFT code, 20 runs (104 atoms): 18 to 49 s each on one H100.", "r²SCAN+rVV10 points of a first look at a cluster, in the DFT code, 2 runs (104 atoms): 11 to 12 s each on one H100.", "r²SCAN+rVV10 points that relax a cluster (first steps chosen on PET-MAD-S v1.6.0, corrected to them), in the DFT code, 7 runs (104 atoms): 26 to 78 s each on one H100.", "r²SCAN+rVV10 points that relax a cluster (first steps chosen on PET-OMat-S v1.0.0, corrected to them), in the DFT code, 7 runs (104 atoms): 22 to 50 s each on one H100.", "r²SCAN+rVV10 points that relax a cluster, in the DFT code, 2 runs (104 atoms): 13 s each on one H100.", "r²SCAN+rVV10 points that relax a cluster, with the search for lower states (first steps chosen on PET-OMat-S v1.0.0, corrected to them), in the DFT code, 3 runs (104 atoms): 45 to 72 s each on one H100.", "r²SCAN+rVV10 points that relax a cluster, with the search for lower states (first steps chosen on PET-MAD-S v1.6.0, corrected to them), in the DFT code, 4 runs (104 atoms): 63 to 125 s each on one H100.", "search for a cluster's structures at the lone adatom's depth, on the learned potential PET-MAD-S v1.6.0, 3 runs (104 atoms): 135 to 274 s each on 16 vCPUs (AMD EPYC, Intel Xeon).", "search for a cluster's structures at the lone adatom's depth, on the learned potential PET-OMat-S v1.0.0, 3 runs (104 atoms): 237 to 304 s each on 16 vCPUs (AMD EPYC).", "PBEsol points that relax a cluster, with the search for lower states (first steps chosen on PET-MAD-S v1.6.0, corrected to them), in the DFT code (104 atoms): 48 s on one H100.", "rev-vdW-DF2 points that relax a cluster, with the search for lower states (first steps chosen on PET-MAD-S v1.6.0, corrected to them), in the DFT code (104 atoms): 54 s on one H100.", "r²SCAN+rVV10 single points of a cluster lifted off its slab, with the search for lower states, in the DFT code, 2 runs (5 atoms): 24 to 50 s each on one H100.", "PBEsol points that relax a cluster, with the search for lower states (first steps chosen on PET-OMat-S v1.0.0, corrected to them), in the DFT code (104 atoms): 81 s on one H100.", "rev-vdW-DF2 points that relax a cluster, with the search for lower states (first steps chosen on PET-OMat-S v1.0.0, corrected to them), in the DFT code (104 atoms): 81 s on one H100."]}